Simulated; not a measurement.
{"series": "Fe clusters on monolayer 1T-HfS₂", "what_changes": "the number of atoms", "about": "These values are gathered from the members' own records, and the series may have further members that aren't given here. A pair of members is compared in the methods that have both. The methods disagree on it if two put it in opposite orders, each by more than any stated margin, and it's otherwise too close to tell if one is within that margin. Signs are counted likewise. A percentage is null where the mean size is within the margin. Agreement between methods doesn't show that they're right.", "quantities": [{"quantity": "heaped less flat, for the whole cluster (positive if flat is lower), in eV", "methods_and_checks": ["Slab DFT in our DFT code, on the lowest flat and heaped clusters that a search with learned potentials and DFT found. Each semilocal method relaxed those, and any hybrid's or VASP's values are single points. A positive binding is a gain. One that breaks or much stretches a bond of the slab counts as reacted, and is used only where no other was found, or where most clusters react. A cluster is heaped if an atom sits on top of others, or stands over 1.2 Å above one and clearly further from the slab, so an upright one counts. Any other is called flat, and can be tilted, puckered or even three-dimensional. Either may be a saddle. This method missed our own marks against measurements. In r²SCAN+rVV10, dimers' binding on metals had a median error of 47% (0.09 eV; always guessing the measured median gives 34%), too strong in 6 of 14, with the right sign in 10 of 11 changes over 0.1 eV. Lone atoms' binding, nearly all on metals, had a median error of 26% (0.53 eV; always guessing the measured median gives 15%), too strong in 21 of 26, with the right sign in 48 of 62 changes over 0.1 eV. Whether the flat cluster of six is the lower gave the observed wetting in 50 of 59 pairs, and wrongly said 'wets' in 9 and 'does not wet' in 0, while guessing that metals alone are wetted gets 50. No nitride, silica or passivated face was among these. The search can miss a form's lowest cluster, and the slab, its mesh or a sheet's cell can be too small. A search of twice the effort from another seed, on 25 random pairs whose surface mostly stays intact, ended over 0.1 eV lower for 8 of 129 structures and as much higher for 1 (by at most 1.2 eV, or 11% of that one's binding against free atoms). It found 6 forms that the first hadn't, and missed 3. With a denser mesh (and a metal one layer thicker) or a wider sheet, the binding per atom of 12 clusters of four against free atoms moved by at most 0.09 eV (2%). Heaped less flat moved by at most 0.11 eV (10% of its mean size), but for one case whose new search missed the lowest heap, by 2.0 eV."], "members": [{"member": "2 atoms", "note": "Its own record lists doubts.", "r²SCAN+rVV10": 0.98, "PBEsol": 1.49, "rev-vdW-DF2": 1.15, "HSE06+D3(BJ)": 0.75}, {"member": "4 atoms", "note": "Its own record lists doubts.", "r²SCAN+rVV10": 0.57, "PBEsol": 1.62, "rev-vdW-DF2": 1.1, "HSE06+D3(BJ)": 0.16}, {"member": "5 atoms", "note": "Its flat form's atoms differ in height by 1.8 Å, so that form isn't a level layer. Its own record lists doubts.", "r²SCAN+rVV10": 0.45}, {"member": "6 atoms", "note": "Its flat form's atoms differ in height by 1.8 Å, so that form isn't a level layer. A reacted structure lies 0.8 eV lower in r²SCAN+rVV10. Its own record lists doubts.", "r²SCAN+rVV10": -0.3, "PBEsol": -0.13, "rev-vdW-DF2": -0.09, "HSE06+D3(BJ)": -0.34}], "agreement": {"margin": 0.05, "all methods": {"on_each_member's_sign": {"agree": 3, "disagree": 0}, "on_each_pair's_order": {"agree": 2, "disagree": 1}}, "PBEsol against r²SCAN+rVV10": {"on_each_member's_sign": {"agree": 3, "disagree": 0}, "on_each_pair's_order": {"agree": 2, "disagree": 1}, "mean_difference": 0.577, "mean_absolute_difference_as_percent_of_the_mean_size": 93.5, "mean_absolute_difference_in_changes_between_members_as_percent_of_their_mean_size": 68.8}, "rev-vdW-DF2 against r²SCAN+rVV10": {"on_each_member's_sign": {"agree": 3, "disagree": 0}, "on_each_pair's_order": {"agree": 2, "disagree": 0, "too_close_to_tell": 1}, "mean_difference": 0.303, "mean_absolute_difference_as_percent_of_the_mean_size": 49.2, "mean_absolute_difference_in_changes_between_members_as_percent_of_their_mean_size": 28.1}, "HSE06+D3(BJ) against r²SCAN+rVV10": {"on_each_member's_sign": {"agree": 3, "disagree": 0}, "on_each_pair's_order": {"agree": 3, "disagree": 0}, "mean_difference": -0.227, "mean_absolute_difference_as_percent_of_the_mean_size": 36.8, "mean_absolute_difference_in_changes_between_members_as_percent_of_their_mean_size": 28.9}}}, {"quantity": "binding of the last atom, against a lone adatom, in eV", "methods_and_checks": ["Slab DFT in our DFT code, on the lowest flat and heaped clusters that a search with learned potentials and DFT found. Each semilocal method relaxed those, and any hybrid's or VASP's values are single points. A positive binding is a gain. One that breaks or much stretches a bond of the slab counts as reacted, and is used only where no other was found, or where most clusters react. A cluster is heaped if an atom sits on top of others, or stands over 1.2 Å above one and clearly further from the slab, so an upright one counts. Any other is called flat, and can be tilted, puckered or even three-dimensional. Either may be a saddle. This method missed our own marks against measurements. In r²SCAN+rVV10, dimers' binding on metals had a median error of 47% (0.09 eV; always guessing the measured median gives 34%), too strong in 6 of 14, with the right sign in 10 of 11 changes over 0.1 eV. Lone atoms' binding, nearly all on metals, had a median error of 26% (0.53 eV; always guessing the measured median gives 15%), too strong in 21 of 26, with the right sign in 48 of 62 changes over 0.1 eV. Whether the flat cluster of six is the lower gave the observed wetting in 50 of 59 pairs, and wrongly said 'wets' in 9 and 'does not wet' in 0, while guessing that metals alone are wetted gets 50. No nitride, silica or passivated face was among these. The search can miss a form's lowest cluster, and the slab, its mesh or a sheet's cell can be too small. A search of twice the effort from another seed, on 25 random pairs whose surface mostly stays intact, ended over 0.1 eV lower for 8 of 129 structures and as much higher for 1 (by at most 1.2 eV, or 11% of that one's binding against free atoms). It found 6 forms that the first hadn't, and missed 3. With a denser mesh (and a metal one layer thicker) or a wider sheet, the binding per atom of 12 clusters of four against free atoms moved by at most 0.09 eV (2%). Heaped less flat moved by at most 0.11 eV (10% of its mean size), but for one case whose new search missed the lowest heap, by 2.0 eV."], "members": [{"member": "2 atoms", "note": "Its own record lists doubts.", "r²SCAN+rVV10": -1.06, "PBEsol": -0.97, "rev-vdW-DF2": -0.89, "HSE06+D3(BJ)": -0.81}, {"member": "3 atoms", "note": "Its own record lists doubts.", "r²SCAN+rVV10": -0.1, "PBEsol": 0.05, "rev-vdW-DF2": 0.04}, {"member": "4 atoms", "note": "Its own record lists doubts.", "r²SCAN+rVV10": -0.36, "PBEsol": -0.11, "rev-vdW-DF2": -0.13}, {"member": "5 atoms", "note": "Its flat form's atoms differ in height by 1.8 Å, so that form isn't a level layer. Its own record lists doubts.", "r²SCAN+rVV10": -0.33, "PBEsol": -0.92, "rev-vdW-DF2": -0.62}, {"member": "6 atoms", "note": "Its flat form's atoms differ in height by 1.8 Å, so that form isn't a level layer. A reacted structure lies 0.8 eV lower in r²SCAN+rVV10. Its own record lists doubts.", "r²SCAN+rVV10": -0.12, "PBEsol": -0.11, "rev-vdW-DF2": -0.05}], "agreement": {"margin": 0.05, "all methods": {"on_each_member's_sign": {"agree": 3, "disagree": 0, "too_close_to_tell": 2}, "on_each_pair's_order": {"agree": 6, "disagree": 0, "too_close_to_tell": 4}}, "PBEsol against r²SCAN+rVV10": {"on_each_member's_sign": {"agree": 4, "disagree": 0, "too_close_to_tell": 1}, "on_each_pair's_order": {"agree": 6, "disagree": 0, "too_close_to_tell": 4}, "mean_difference": -0.018, "mean_absolute_difference_as_percent_of_the_mean_size": 55.3, "mean_absolute_difference_in_changes_between_members_as_percent_of_their_mean_size": 84.3}, "rev-vdW-DF2 against r²SCAN+rVV10": {"on_each_member's_sign": {"agree": 3, "disagree": 0, "too_close_to_tell": 2}, "on_each_pair's_order": {"agree": 8, "disagree": 0, "too_close_to_tell": 2}, "mean_difference": 0.064, "mean_absolute_difference_as_percent_of_the_mean_size": 45.7, "mean_absolute_difference_in_changes_between_members_as_percent_of_their_mean_size": 52.8}}}, {"quantity": "energy per atom over the bulk metal, in eV", "methods_and_checks": ["Slab DFT in our DFT code, on the lowest flat and heaped clusters that a search with learned potentials and DFT found. Each semilocal method relaxed those, and any hybrid's or VASP's values are single points. A positive binding is a gain. One that breaks or much stretches a bond of the slab counts as reacted, and is used only where no other was found, or where most clusters react. A cluster is heaped if an atom sits on top of others, or stands over 1.2 Å above one and clearly further from the slab, so an upright one counts. Any other is called flat, and can be tilted, puckered or even three-dimensional. Either may be a saddle. This method missed our own marks against measurements. In r²SCAN+rVV10, dimers' binding on metals had a median error of 47% (0.09 eV; always guessing the measured median gives 34%), too strong in 6 of 14, with the right sign in 10 of 11 changes over 0.1 eV. Lone atoms' binding, nearly all on metals, had a median error of 26% (0.53 eV; always guessing the measured median gives 15%), too strong in 21 of 26, with the right sign in 48 of 62 changes over 0.1 eV. Whether the flat cluster of six is the lower gave the observed wetting in 50 of 59 pairs, and wrongly said 'wets' in 9 and 'does not wet' in 0, while guessing that metals alone are wetted gets 50. No nitride, silica or passivated face was among these. The search can miss a form's lowest cluster, and the slab, its mesh or a sheet's cell can be too small. A search of twice the effort from another seed, on 25 random pairs whose surface mostly stays intact, ended over 0.1 eV lower for 8 of 129 structures and as much higher for 1 (by at most 1.2 eV, or 11% of that one's binding against free atoms). It found 6 forms that the first hadn't, and missed 3. With a denser mesh (and a metal one layer thicker) or a wider sheet, the binding per atom of 12 clusters of four against free atoms moved by at most 0.09 eV (2%). Heaped less flat moved by at most 0.11 eV (10% of its mean size), but for one case whose new search missed the lowest heap, by 2.0 eV."], "members": [{"member": "2 atoms", "note": "Its own record lists doubts.", "r²SCAN+rVV10": 1.8, "PBEsol": 1.47, "rev-vdW-DF2": 1.59}, {"member": "3 atoms", "note": "Its own record lists doubts.", "r²SCAN+rVV10": 1.66, "PBEsol": 1.29, "rev-vdW-DF2": 1.43}, {"member": "4 atoms", "note": "Its own record lists doubts.", "r²SCAN+rVV10": 1.65, "PBEsol": 1.24, "rev-vdW-DF2": 1.39}, {"member": "5 atoms", "note": "Its flat form's atoms differ in height by 1.8 Å, so that form isn't a level layer. Its own record lists doubts.", "r²SCAN+rVV10": 1.64, "PBEsol": 1.37, "rev-vdW-DF2": 1.47}, {"member": "6 atoms", "note": "Its flat form's atoms differ in height by 1.8 Å, so that form isn't a level layer. A reacted structure lies 0.8 eV lower in r²SCAN+rVV10. Its own record lists doubts.", "r²SCAN+rVV10": 1.6, "PBEsol": 1.33, "rev-vdW-DF2": 1.42}], "agreement": {"margin": 0.04, "all methods": {"on_each_member's_sign": {"agree": 5, "disagree": 0}, "on_each_pair's_order": {"agree": 4, "disagree": 1, "too_close_to_tell": 5}}, "PBEsol against r²SCAN+rVV10": {"on_each_member's_sign": {"agree": 5, "disagree": 0}, "on_each_pair's_order": {"agree": 4, "disagree": 1, "too_close_to_tell": 5}, "mean_difference": -0.33, "mean_absolute_difference_as_percent_of_the_mean_size": 19.8, "mean_absolute_difference_in_changes_between_members_as_percent_of_their_mean_size": 90.5}, "rev-vdW-DF2 against r²SCAN+rVV10": {"on_each_member's_sign": {"agree": 5, "disagree": 0}, "on_each_pair's_order": {"agree": 4, "disagree": 0, "too_close_to_tell": 6}, "mean_difference": -0.21, "mean_absolute_difference_as_percent_of_the_mean_size": 12.6, "mean_absolute_difference_in_changes_between_members_as_percent_of_their_mean_size": 54.8}}}]}